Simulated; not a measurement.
{"material": "P2₁3 CoSi(111) on Fm-3m Rb₂PbCl₆(111)", "family": "metals on semiconductors and insulators", "design": {"substrate": "Rb2PbCl6", "film": "CoSi", "fit": 1}, "method": "One abrupt interface between two stoichiometric slabs in vacuum, at 0 K, with the film strained to the substrate. Indices are on the axes of each space group's standard setting. Each crystal was relaxed beforehand in r²SCAN+rVV10 in VASP. The learned potential PET-MAD ranked its faces and endings, and with D3 chose the arrangement, and but for magnetic metals and some other magnets set the film's thinning and inner displacements and each slab's far face, which DFT holds as they are. r²SCAN+rVV10 in our DFT code (PAW, 480 eV, dipole correction) relaxed up to 6 Å on each side of the interface, and the same atoms of each slab alone, for up to three pairs of endings. The values are those of the pair with the highest work of separation less the cost of its two cuts, which is the potential's less what the bare slabs gain in DFT. Band edges are those of the unstrained bulk crystals in HSE06, plus any spin–orbit shift from r²SCAN in VASP, lined up by the atoms' potentials in each slab's middle, and followed to the interface along any field there.", "check_against_measurements": {"summary": "The barriers were compared with published measurements on 249 pairs, whatever face was measured and with a pair's two barriers related by its measured gap, and were 0.45 eV off for electrons and 0.53 for holes (root mean square), with the largest misses on wide gaps. Their differences between two substrates under one metal beat predicting none, though for electrons only narrowly without the gaps of over 5 eV, but those between two metals on one substrate didn't: they were 0.44 eV off against 0.38, though 70% of those measured at 0.2 eV or more had the right sign. The works were compared with those of 62 pairs, mostly from liquid drops on ceramics or glass and then raised by 28% (the median by which the solid metals' calculated surface energies exceed their liquids' measured surface tensions), and were 0.76 J/m² too high on average, most of all on nitrides, SiC and diamond, and their differences were worse than predicting none (1.04 against 0.54 J/m²). The dipole is unchecked. Where two metals' barriers were calculated to differ by 0.65 eV or more, the measured difference was typically a third of that, so a ranking of metals is the calculation's, and may not hold in real contacts. The 25 electron barriers that were calculated at 0.6 eV or less, with 1.5 eV or more for holes, were 0.5 eV too low on average. About a fifth of the library was added after this comparison: most of its magnets, ordered alloys and semimetals, every crystal of over 24 atoms, and those with Pr, Nd or a noble gas. Eleven electron barriers with those metals, seven of them Cr's, were then 0.77 eV off, or 0.43 without Cr on BN, which was 2.2 eV too low. Three more were stopped unfinished.", "properties": {"electron barrier": {"bar": "missed, with an error in a change of substrate of 0.63 eV, against a bar of 0.40 and 1.31 for predicting no change", "least_change_taken_as_resolved": "0.65 eV"}, "hole barrier": {"bar": "missed, with an error in a change of substrate of 0.80 eV, against a bar of 0.40 and 1.71 for predicting no change", "least_change_taken_as_resolved": "0.8 eV"}}, "failed": {"a barrier's change between two metals on one substrate": "an error of 0.44 eV, against a bar of 0.40 and 0.38 for predicting no change", "work of separation": "an error in a change of 1.04 J/m², against a bar of 0.45 and 0.54 for predicting no change"}}, "known_limit": "Against measurements of liquid metals on crystals with a gap, this method's works of separation did worse than predicting no change. They are those of ideal, clean faces, and can be many times the measured ones, above all on diamond, SiC and nitrides. Our DFT code often warns that a k-mesh, which is shifted off Γ, lacks the crystal's symmetry. For 107 bulk crystals with that warning, the HSE06 gaps were within 0.1 eV of VASP's. Its effect on the slabs is untested.", "warnings": ["Nothing tests how far the two crystals would react in time, or whether this interface could be grown. Other faces, endings or oxygen contents can give very different values."], "caution": "Some of these results are doubtful; see the notes after them.", "substrate": {"formula": "Rb2PbCl6", "space_group": "Fm-3m", "lattice_lengths_A": [10.141, 10.141, 10.141], "face": "(111)", "cells_in_the_ending": 1, "outer_planes_before_relaxing": "RbCl₃, Pb at 1.5 Å, RbCl₃ at 2.9 Å", "on_the_relaxed_bare_face": "each element's outermost atom lies at a depth of 0.0 Å for Cl, 0.3 Å for Rb and 1.4 Å for Pb", "hse06_gap_eV": 2.28, "r2scan_rvv10_gap_without_spin_orbit_coupling_eV": 1.46, "spin_orbit_coupling_included": true, "bare_ionisation_energy_eV": 7.91, "bare_electron_affinity_eV": 5.63}, "film": {"formula": "CoSi", "space_group": "P2_13", "lattice_lengths_A": [4.376, 4.376, 4.376], "face": "(111)", "cells_in_the_ending": 1, "outer_planes_before_relaxing": "Co₃, Si₃ at 0.8 Å, CoSi at 1.6 Å, Co₃ at 2.5 Å", "on_the_relaxed_bare_face": "each element's outermost atom lies at a depth of 0.0 Å for Co and 0.4 Å for Si", "note": "The lattice lengths are the unstrained crystal's, and the bare levels the strained film's.", "bare_work_function_eV": 4.91}, "fit": "4 cells of CoSi(111) on 3 of Rb₂PbCl₆(111), with [1-10] along [1-21], in 133.6 Å² and 268 atoms; the film is strained by +0.4% and +0.4% in the plane and −0.1% along its normal", "values": {"electron_barrier_eV": 0.09, "hole_barrier_eV": 2.18, "work_of_separation_J_per_m2": 1.67, "shortest_distance_across_A": 2.21, "interface_dipole_eV": -0.81}, "standard_errors": {"electron_barrier_eV": 0.2, "hole_barrier_eV": 0.2, "interface_dipole_eV": 0.2}, "definitions": {"electron_barrier_eV": "The substrate's conduction edge less the Fermi level.", "hole_barrier_eV": "The Fermi level less the substrate's valence edge.", "work_of_separation_J_per_m2": "The energy to part the interface into two relaxed slabs, with the film still strained.", "shortest_distance_across_A": "The shortest distance between an atom of the substrate and one of the film.", "interface_dipole_eV": "How far joining raises the film's levels against the substrate's, from where a common vacuum level puts them.", "standard_errors": "Rough allowances for tied endings, a field in a slab, charge in r²SCAN's bands or a semimetal's gap on the k-mesh. They aren't statistical, and leave out the method's own error."}, "search": ["the learned potential PET-MAD, with D3's dispersion, relaxed 32 placings of 2 pairs of endings, and has a work of separation of 1.85 J/m² for this one", "Rb₂PbCl₆ ends, before relaxing and in one cell of its face, in RbCl₃, Pb at 1.5 Å, RbCl₃ at 2.9 Å", "CoSi ends, before relaxing and in one cell of its face, in Co₃, Si₃ at 0.8 Å, CoSi at 1.6 Å, Co₃ at 2.5 Å", "CoSi is chiral, and the search may have laid it in either hand"], "other_endings": ["in the same DFT with CoSi ending in Si, Co₃ at 0.8 Å, Si₃ at 1.6 Å, CoSi at 2.4 Å, which ranks 0.08 J/m² behind: electron barrier −0.40 eV, hole barrier 2.68 eV, dipole −0.13 eV and work of separation 1.46 J/m², with a bare work function of 5.11 eV for CoSi and Si–Cl nearest across (its joined cell's furthest atom, of Cl, moved 1.79 Å; less sure, for charge in r²SCAN's own bands, a negative barrier, a rearranged joined cell and the start of a reaction or of mixing)"], "bonding": "shortest distance across 2.21 Å (Co–Cl, the film's atom first); contacts within 1.17 times their covalent radii and 0.7 Å of both atoms' shortest: Co–Cl 9.0 per nm² at 2.21–2.31 Å", "structure": {"cell_A": [[0.0, 12.42, 0.0], [-10.756, -6.21, 0.0], [0.0, 0.0, 50.4]], "symbols": "Rb Cl Cl Cl Pb Cl Cl Cl Rb Rb Cl Cl Cl Pb Cl Cl Cl Rb Rb Cl Cl Cl Pb Cl Cl Cl Rb Rb Cl Cl Cl Pb Cl Cl Cl Rb Rb Cl Cl Cl Pb Cl Cl Cl Rb Rb Cl Cl Cl Pb Cl Cl Cl Rb Rb Cl Cl Cl Pb Cl Cl Cl Rb Rb Cl Cl Cl Pb Cl Cl Cl Rb Rb Cl Cl Cl Pb Cl Cl Cl Rb Rb Cl Cl Cl Pb Cl Cl Cl Rb Rb Cl Cl Cl Pb Cl Cl Cl Rb Rb Cl Cl Cl Pb Cl Cl Cl Rb Si Co Si Si Si Co Co Co Si Co Si Si Si Co Co Co Si Co Si Si Si Co Co Co Si Co Si Si Si Co Co Co Si Co Si Si Si Co Co Co Si Co Si Si Si Co Co Co Si Co Si Si Si Co Co Co Si Co Si Si Si Co Co Co Si Co Si Si Si Co Co Co Si Co Si Si Si Co Co Co Si Co Si Si Si Co Co Co Si Co Si Si Si Co Co Co Si Co Si Si Si Co Co Co Si Co Si Si Si Co Co Co Si Co Si Si Si Co Co Co Si Co Si Si Si Co Co Co Si Co Si Si Si Co Co Co Si Co Si Si Si Co Co Co Si Co Si Si Si Co Co Co Si Co Si Si Si Co Co Co", "substrate_atoms": 108, "positions_from_the_learned_potential_A": [[-7.17, 4.14, 7.79], [-1.82, 1.05, 7.53], [-3.59, 4.12, 7.52], [-5.36, 1.06, 7.52], [-7.17, 0.0, 8.94], [-8.98, 5.19, 10.46], [-7.17, 2.05, 10.46], [-5.36, 5.19, 10.46], [-3.58, 2.07, 10.5], [-7.17, 0.0, 13.41], [-5.38, 3.1, 13.41], [-3.59, 0.0, 13.41], [-1.79, 3.1, 13.41], [-3.59, 2.07, 14.87], [-1.79, 1.04, 16.34], [-3.59, 4.14, 16.34], [-5.38, 1.04, 16.34], [-7.17, 4.14, 16.34], [-3.59, 2.07, 19.26], [-8.96, 5.17, 19.27], [-7.17, 2.07, 19.27], [-5.38, 5.17, 19.27], [-7.17, 4.14, 20.73], [-5.38, 3.11, 22.19], [-7.17, 6.21, 22.19], [-8.96, 3.11, 22.19], [-7.17, 0.0, 22.19], [-7.16, 4.17, 24.89], [-2.21, 0.71, 25.5], [-3.25, 4.53, 25.28], [-5.42, 1.51, 25.42], [-6.84, -0.07, 26.93], [-8.9, 5.02, 29.05], [-7.03, 2.22, 29.04], [-5.56, 5.25, 29.05], [-3.45, 2.78, 27.79], [-10.76, -2.07, 7.79], [-5.41, 7.26, 7.53], [-7.17, -2.09, 7.52], [-8.94, -5.15, 7.52], [-10.75, -6.21, 8.94], [-1.81, 5.19, 10.46], [-0.0, 2.05, 10.46], [-8.94, -1.02, 10.46], [-7.17, -4.14, 10.5], [-0.0, 0.0, 13.41], [-8.96, -3.11, 13.41], [-7.17, 6.21, 13.41], [-5.38, -3.11, 13.41], [-7.17, -4.14, 14.87], [-5.38, 7.25, 16.34], [-7.17, -2.07, 16.34], [-8.96, -5.17, 16.34], [-10.76, -2.07, 16.34], [-7.17, -4.14, 19.26], [-1.79, 5.17, 19.27], [0.0, 2.07, 19.27], [-8.96, -1.04, 19.27], [-0.0, 4.14, 20.73], [-8.96, -3.1, 22.19], [-0.0, 6.21, 22.19], [-1.79, 3.11, 22.19], [-0.0, 0.0, 22.19], [-10.74, -2.04, 24.88], [-5.72, 7.04, 25.42], [-6.78, -2.22, 25.43], [-9.46, -5.04, 25.28], [-0.24, 12.2, 26.94], [-1.52, 5.43, 29.0], [-0.34, 2.2, 29.01], [-8.89, -1.37, 29.0], [-7.84, -4.34, 27.78], [-3.58, -2.07, 7.79], [-8.99, 1.05, 7.53], [-0.0, 10.33, 7.52], [-1.77, 7.27, 7.52], [-3.58, 6.21, 8.94], [-5.39, -1.02, 10.46], [-3.59, 8.26, 10.46], [-1.77, 11.4, 10.46], [-10.76, 2.07, 10.5], [-3.59, 6.21, 13.41], [-1.79, 9.31, 13.41], [-0.0, 6.21, 13.41], [-8.96, 3.1, 13.41], [0.0, 8.28, 14.87], [-8.96, 1.04, 16.34], [-0.0, 10.35, 16.34], [-1.79, 7.25, 16.34], [-3.59, -2.07, 16.34], [0.0, 8.28, 19.26], [-5.38, -1.04, 19.27], [-3.59, 8.28, 19.27], [-1.79, -1.04, 19.27], [-3.59, 10.35, 20.73], [-1.79, 9.32, 22.19], [-3.59, -0.0, 22.19], [-5.38, -3.1, 22.19], [-3.59, 6.21, 22.19], [-3.62, 10.33, 24.75], [-8.81, 0.6, 25.31], [-10.35, 3.97, 25.42], [-1.84, 7.75, 25.48], [-3.66, 6.56, 26.94], [-4.37, 0.3, 29.4], [-5.21, 8.51, 29.4], [-1.15, 9.91, 29.4], [-10.23, 1.62, 27.81], [-8.96, 1.07, 42.88], [-10.75, 4.18, 42.41], [-1.53, 8.87, 41.92], [-8.67, 3.6, 41.92], [-0.54, 0.05, 41.92], [-9.04, -0.45, 41.13], [-7.59, 1.76, 41.13], [-10.23, 1.9, 41.13], [-10.75, 4.17, 40.28], [-1.78, 7.28, 40.07], [-8.73, 2.63, 39.37], [-10.42, 0.48, 39.37], [-7.71, 0.1, 39.37], [-0.13, 8.83, 38.6], [-9.33, 4.83, 38.6], [-1.27, 11.28, 38.6], [-1.78, 7.28, 37.8], [-8.95, 1.07, 37.57], [-10.52, 5.73, 36.86], [-1.45, 9.8, 36.86], [-9.51, 3.2, 36.86], [-7.3, 2.61, 36.11], [-0.36, 7.93, 36.11], [-8.45, -1.14, 36.11], [-8.96, 1.06, 35.28], [-10.74, 4.17, 35.08], [-1.55, 8.82, 34.34], [-8.62, 3.6, 34.33], [-0.54, 0.1, 34.34], [-9.08, -0.5, 33.6], [-7.56, 1.75, 33.61], [-10.25, 1.95, 33.6], [-10.7, 4.19, 32.83], [-7.16, 4.17, 32.55], [-8.72, 2.67, 31.74], [-10.47, 0.54, 31.71], [-7.71, 0.04, 31.76], [-0.14, 8.91, 31.22], [-9.34, 4.91, 31.19], [-1.28, 11.17, 31.25], [-8.96, -5.14, 42.88], [-10.75, -2.03, 42.41], [-1.53, 2.66, 41.92], [-8.67, -2.61, 41.92], [-0.54, 6.26, 41.92], [-9.04, 5.76, 41.13], [-7.59, 7.97, 41.13], [-10.23, -4.31, 41.13], [-10.75, -2.04, 40.28], [-1.78, 1.07, 40.07], [-8.73, -3.58, 39.37], [-10.42, -5.73, 39.37], [-7.71, 6.31, 39.37], [-0.13, 2.62, 38.6], [-9.33, -1.38, 38.6], [-1.27, 5.07, 38.6], [-1.78, 1.07, 37.8], [-8.95, -5.14, 37.57], [-10.52, -0.48, 36.86], [-1.45, 3.59, 36.86], [-9.51, -3.01, 36.86], [-7.3, -3.6, 36.11], [-0.37, 1.73, 36.11], [-8.44, 5.07, 36.11], [-8.95, -5.13, 35.28], [-10.75, -2.04, 35.05], [-1.55, 2.63, 34.32], [-8.63, -2.62, 34.32], [-0.55, 6.3, 34.32], [-9.07, 5.73, 33.61], [-7.54, 7.96, 33.6], [-10.25, -4.25, 33.6], [-10.75, -2.04, 32.75], [-7.15, -2.03, 32.55], [-8.66, -3.56, 31.71], [-10.47, -5.71, 31.76], [-7.68, 6.28, 31.74], [-0.07, 2.59, 31.16], [-9.34, -1.32, 31.16], [-1.32, 5.03, 31.16], [-3.58, 4.18, 42.88], [-5.37, 7.28, 42.41], [-6.9, 5.77, 41.92], [-3.29, 6.71, 41.92], [-5.91, -3.05, 41.92], [-3.66, 2.65, 41.13], [-2.21, 4.86, 41.13], [-4.86, 5.01, 41.13], [-5.37, 7.28, 40.28], [-7.16, 4.17, 40.07], [-3.36, 5.73, 39.37], [-5.04, 3.58, 39.37], [-2.34, 3.2, 39.37], [-5.51, 5.72, 38.6], [-3.95, 7.93, 38.6], [-6.65, 8.18, 38.6], [-7.16, 4.17, 37.8], [-3.58, 4.17, 37.57], [-5.14, 8.83, 36.86], [-6.83, 6.69, 36.86], [-4.13, 6.31, 36.86], [-1.92, 5.72, 36.11], [-5.74, 4.83, 36.11], [-3.06, 1.97, 36.11], [-3.57, 4.17, 35.28], [-5.37, 7.27, 35.08], [-6.93, 5.72, 34.33], [-3.24, 6.68, 34.34], [-5.94, -3.01, 34.35], [-3.69, 2.61, 33.6], [-2.16, 4.85, 33.6], [-4.87, 5.04, 33.61], [-5.38, 7.23, 32.83], [-1.8, 7.28, 32.55], [-3.32, 5.77, 31.76], [-5.08, 3.57, 31.74], [-2.36, 3.12, 31.71], [-5.43, 5.69, 31.19], [-4.05, 8.0, 31.24], [-6.58, 8.15, 31.22], [-3.58, -2.03, 42.88], [-5.37, 1.07, 42.41], [-6.9, -0.44, 41.92], [-3.29, 0.5, 41.92], [-5.91, 3.16, 41.92], [-3.66, 8.86, 41.13], [-2.21, 11.07, 41.13], [-4.86, -1.2, 41.13], [-5.37, 1.07, 40.28], [-7.16, -2.04, 40.07], [-3.36, -0.48, 39.37], [-5.04, -2.63, 39.37], [-2.34, 9.41, 39.37], [-5.51, -0.49, 38.6], [-3.95, 1.72, 38.6], [-6.65, 1.97, 38.6], [-7.16, -2.04, 37.8], [-3.58, -2.04, 37.57], [-5.14, 2.62, 36.86], [-6.83, 0.48, 36.86], [-4.13, 0.1, 36.86], [-1.92, -0.49, 36.12], [-5.75, -1.38, 36.12], [-3.06, 8.17, 36.12], [-3.58, -2.04, 35.32], [-5.37, 1.07, 35.08], [-6.95, -0.48, 34.34], [-3.24, 0.5, 34.35], [-5.94, 3.2, 34.33], [-3.72, 8.81, 33.68], [-2.15, 11.04, 33.68], [-4.87, -1.13, 33.68], [-5.41, 1.1, 32.83], [-1.78, 1.05, 32.55], [-3.27, -0.51, 31.88], [-5.05, -2.54, 31.88], [-2.41, 9.35, 31.88], [-5.4, -0.44, 31.25], [-4.02, 1.68, 31.22], [-6.71, 1.91, 31.19]], "relaxed_positions_A": [[-7.17, 4.14, 7.79], [-1.82, 1.05, 7.53], [-3.59, 4.12, 7.52], [-5.36, 1.06, 7.52], [-7.17, 0.0, 8.94], [-8.98, 5.19, 10.46], [-7.17, 2.05, 10.46], [-5.36, 5.19, 10.46], [-3.58, 2.07, 10.5], [-7.17, 0.0, 13.41], [-5.38, 3.1, 13.41], [-3.59, 0.0, 13.41], [-1.79, 3.1, 13.41], [-3.59, 2.07, 14.87], [-1.79, 1.04, 16.34], [-3.59, 4.14, 16.34], [-5.38, 1.04, 16.34], [-7.17, 4.14, 16.34], [-3.59, 2.07, 19.26], [-8.96, 5.17, 19.27], [-7.17, 2.07, 19.27], [-5.38, 5.17, 19.27], [-7.17, 4.14, 20.73], [-5.38, 3.11, 22.19], [-7.17, 6.21, 22.19], [-8.96, 3.11, 22.19], [-7.17, 0.0, 22.19], [-7.17, 4.17, 24.91], [-2.16, 0.76, 25.4], [-3.29, 4.49, 25.22], [-5.39, 1.48, 25.38], [-6.87, -0.06, 26.88], [-8.87, 5.17, 29.03], [-7.18, 2.18, 29.03], [-5.44, 5.14, 29.03], [-3.37, 2.75, 27.74], [-10.76, -2.07, 7.79], [-5.41, 7.26, 7.53], [-7.17, -2.09, 7.52], [-8.94, -5.15, 7.52], [-10.75, -6.21, 8.94], [-1.81, 5.19, 10.46], [-0.0, 2.05, 10.46], [-8.94, -1.02, 10.46], [-7.17, -4.14, 10.5], [0.0, 0.0, 13.41], [-8.96, -3.11, 13.41], [-7.17, 6.21, 13.41], [-5.38, -3.11, 13.41], [-7.17, -4.14, 14.87], [-5.38, 7.25, 16.34], [-7.17, -2.07, 16.34], [-8.96, -5.17, 16.34], [-10.76, -2.07, 16.34], [-7.17, -4.14, 19.26], [-1.79, 5.17, 19.27], [0.0, 2.07, 19.27], [-8.96, -1.04, 19.27], [0.0, 4.14, 20.73], [-8.96, -3.1, 22.19], [0.0, 6.21, 22.19], [-1.79, 3.11, 22.19], [0.0, 0.0, 22.19], [-10.74, -2.03, 24.89], [-5.71, 7.08, 25.37], [-6.81, -2.2, 25.35], [-9.41, -5.06, 25.23], [-0.22, 12.22, 26.89], [-1.56, 5.38, 28.96], [-0.26, 2.19, 28.96], [-8.91, -1.29, 28.96], [-7.84, -4.26, 27.73], [-3.58, -2.07, 7.79], [-8.99, 1.05, 7.53], [-0.0, 10.33, 7.52], [-1.77, 7.27, 7.52], [-3.58, 6.21, 8.94], [-5.39, -1.02, 10.46], [-3.59, 8.26, 10.46], [-1.77, 11.4, 10.46], [-10.76, 2.07, 10.5], [-3.59, 6.21, 13.41], [-1.79, 9.31, 13.41], [0.0, 6.21, 13.41], [-8.96, 3.1, 13.41], [0.0, 8.28, 14.87], [-8.96, 1.04, 16.34], [0.0, 10.35, 16.34], [-1.79, 7.25, 16.34], [-3.59, -2.07, 16.34], [0.0, 8.28, 19.26], [-5.38, -1.04, 19.27], [-3.59, 8.28, 19.27], [-1.79, -1.04, 19.27], [-3.59, 10.35, 20.73], [-1.79, 9.32, 22.19], [-3.59, -0.0, 22.19], [-5.38, -3.1, 22.19], [-3.59, 6.21, 22.19], [-3.6, 10.33, 24.79], [-8.82, 0.66, 25.23], [-10.39, 3.96, 25.38], [-1.83, 7.68, 25.39], [-3.65, 6.52, 26.88], [-4.46, 0.35, 29.37], [-5.21, 8.41, 29.37], [-1.07, 9.95, 29.37], [-10.28, 1.59, 27.76], [-8.96, 1.07, 42.9], [-10.75, 4.17, 42.43], [-1.53, 8.87, 41.94], [-8.67, 3.6, 41.95], [-0.54, 0.05, 41.94], [-9.04, -0.46, 41.16], [-7.59, 1.76, 41.15], [-10.23, 1.9, 41.16], [-10.75, 4.17, 40.31], [-1.78, 7.28, 40.09], [-8.74, 2.63, 39.39], [-10.42, 0.48, 39.39], [-7.72, 0.09, 39.39], [-0.14, 8.83, 38.62], [-9.33, 4.83, 38.62], [-1.27, 11.28, 38.62], [-1.78, 7.28, 37.82], [-8.96, 1.07, 37.59], [-10.52, 5.73, 36.88], [-1.45, 9.8, 36.88], [-9.51, 3.2, 36.88], [-7.32, 2.61, 36.11], [-0.36, 7.92, 36.11], [-8.45, -1.13, 36.1], [-8.97, 1.06, 35.29], [-10.74, 4.17, 35.1], [-1.55, 8.82, 34.36], [-8.63, 3.6, 34.35], [-0.54, 0.09, 34.36], [-9.08, -0.49, 33.57], [-7.56, 1.75, 33.59], [-10.25, 1.94, 33.58], [-10.71, 4.18, 32.84], [-7.16, 4.17, 32.57], [-8.73, 2.68, 31.74], [-10.48, 0.52, 31.7], [-7.7, 0.05, 31.75], [-0.15, 8.89, 31.21], [-9.33, 4.91, 31.17], [-1.28, 11.16, 31.23], [-8.96, -5.14, 42.9], [-10.75, -2.04, 42.43], [-1.53, 2.66, 41.94], [-8.67, -2.61, 41.95], [-0.54, 6.26, 41.94], [-9.04, 5.75, 41.16], [-7.59, 7.97, 41.15], [-10.23, -4.31, 41.16], [-10.75, -2.04, 40.31], [-1.78, 1.07, 40.09], [-8.74, -3.58, 39.39], [-10.42, -5.73, 39.39], [-7.72, 6.3, 39.39], [-0.14, 2.62, 38.62], [-9.33, -1.38, 38.62], [-1.27, 5.07, 38.62], [-1.78, 1.07, 37.82], [-8.96, -5.14, 37.59], [-10.52, -0.48, 36.88], [-1.45, 3.59, 36.88], [-9.51, -3.01, 36.88], [-7.32, -3.6, 36.11], [-0.36, 1.72, 36.1], [-8.44, 5.08, 36.11], [-8.95, -5.13, 35.29], [-10.75, -2.04, 35.05], [-1.55, 2.63, 34.32], [-8.64, -2.62, 34.32], [-0.55, 6.29, 34.32], [-9.06, 5.73, 33.59], [-7.55, 7.96, 33.58], [-10.24, -4.26, 33.57], [-10.75, -2.04, 32.73], [-7.15, -2.02, 32.55], [-8.67, -3.55, 31.7], [-10.46, -5.72, 31.75], [-7.67, 6.27, 31.74], [-0.07, 2.58, 31.13], [-9.33, -1.31, 31.13], [-1.34, 5.03, 31.13], [-3.58, 4.18, 42.9], [-5.37, 7.28, 42.43], [-6.91, 5.77, 41.94], [-3.29, 6.71, 41.95], [-5.91, -3.06, 41.94], [-3.66, 2.65, 41.16], [-2.21, 4.86, 41.15], [-4.86, 5.01, 41.16], [-5.37, 7.28, 40.31], [-7.16, 4.17, 40.09], [-3.36, 5.73, 39.39], [-5.04, 3.58, 39.39], [-2.34, 3.2, 39.39], [-5.51, 5.72, 38.62], [-3.95, 7.93, 38.62], [-6.65, 8.18, 38.62], [-7.16, 4.17, 37.82], [-3.58, 4.17, 37.59], [-5.15, 8.83, 36.88], [-6.83, 6.69, 36.88], [-4.14, 6.3, 36.88], [-1.93, 5.71, 36.1], [-5.74, 4.82, 36.11], [-3.06, 1.98, 36.11], [-3.57, 4.16, 35.29], [-5.37, 7.27, 35.1], [-6.93, 5.73, 34.35], [-3.25, 6.68, 34.36], [-5.94, -3.02, 34.37], [-3.69, 2.61, 33.58], [-2.17, 4.84, 33.57], [-4.86, 5.04, 33.59], [-5.38, 7.24, 32.84], [-1.81, 7.28, 32.55], [-3.33, 5.76, 31.75], [-5.09, 3.56, 31.74], [-2.34, 3.12, 31.7], [-5.44, 5.68, 31.17], [-4.05, 8.0, 31.23], [-6.58, 8.16, 31.21], [-3.58, -2.03, 42.9], [-5.37, 1.07, 42.43], [-6.91, -0.44, 41.94], [-3.29, 0.5, 41.95], [-5.91, 3.15, 41.94], [-3.66, 8.86, 41.16], [-2.21, 11.07, 41.15], [-4.86, -1.2, 41.16], [-5.37, 1.07, 40.31], [-7.16, -2.04, 40.09], [-3.36, -0.48, 39.39], [-5.04, -2.63, 39.39], [-2.34, 9.41, 39.39], [-5.51, -0.49, 38.62], [-3.95, 1.72, 38.62], [-6.65, 1.97, 38.62], [-7.16, -2.04, 37.82], [-3.58, -2.04, 37.59], [-5.15, 2.62, 36.88], [-6.83, 0.48, 36.88], [-4.14, 0.09, 36.88], [-1.93, -0.49, 36.13], [-5.75, -1.39, 36.13], [-3.06, 8.18, 36.13], [-3.58, -2.04, 35.33], [-5.37, 1.07, 35.1], [-6.95, -0.47, 34.36], [-3.24, 0.5, 34.36], [-5.93, 3.19, 34.35], [-3.72, 8.82, 33.67], [-2.15, 11.04, 33.67], [-4.86, -1.13, 33.67], [-5.4, 1.09, 32.84], [-1.77, 1.04, 32.55], [-3.29, -0.51, 31.89], [-5.05, -2.55, 31.89], [-2.4, 9.36, 31.89], [-5.41, -0.44, 31.23], [-4.0, 1.67, 31.21], [-6.72, 1.92, 31.17]], "largest_force_eV_per_A": 0.028}, "notes_on_the_results": {"warnings": ["The Fermi level has reached r²SCAN's own conduction band, whose carriers hold it back, so the barriers are less sure. The edges are read just behind the relaxed atoms.", "The joined cell has rearranged, moving an atom of Cl in Rb₂PbCl₆ by 2.1 Å, and another search could end elsewhere.", "The crystals have begun to react or mix, and the values include that. These atoms have lost at least half of their shortest bonds to their own crystal, and are bonded to the other: 3 Cl of Rb₂PbCl₆ (from Pb to Co)."]}, "run_times": ["structure search with the learned potential PET-MAD and D3 (268 atoms): 684 s on 16 vCPUs (AMD EPYC).", "r²SCAN+rVV10 potentials and edges of a bulk crystal in our DFT code (9 atoms): 5 s on 16 vCPUs (AMD EPYC).", "HSE06 band edges of a bulk crystal in our DFT code (9 atoms): 6 s on 16 vCPUs (AMD EPYC).", "r²SCAN+rVV10 relaxation of a slab in our DFT code, 5 runs (108 to 268 atoms): 43 to 2,595 s each on 16 vCPUs (AMD EPYC, Intel Xeon).", "r²SCAN+rVV10 single point of a slab in our DFT code, 2 runs (268 atoms): 622 to 1,346 s each on 60 vCPUs (AMD EPYC, Intel Xeon).", "r²SCAN+rVV10 single point of a slab in our DFT code, 3 runs (108 to 160 atoms): 246 to 307 s each on 16 vCPUs (Intel Xeon)."]}